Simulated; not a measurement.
{"material": "Fd-3m LuIr₂(111) on Pnnm RuAs₂(010)", "family": "metals on semiconductors and insulators", "design": {"substrate": "RuAs2", "film": "LuIr2", "fit": 1}, "method": "One abrupt interface between two stoichiometric slabs in vacuum, at 0 K, with the film strained to the substrate. Indices are on the axes of each space group's standard setting. Each crystal was relaxed beforehand in r²SCAN+rVV10 in VASP. The learned potential PET-MAD ranked its faces and endings, and with D3 chose the arrangement, and but for magnetic metals and some other magnets set the film's thinning and inner displacements and each slab's far face, which DFT holds as they are. r²SCAN+rVV10 in our DFT code (PAW, 480 eV, dipole correction) relaxed up to 6 Å on each side of the interface, and the same atoms of each slab alone, for up to three pairs of endings. The values are those of the pair with the highest work of separation less the cost of its two cuts, which is the potential's less what the bare slabs gain in DFT. Band edges are those of the unstrained bulk crystals in HSE06, plus any spin–orbit shift from r²SCAN in VASP, lined up by the atoms' potentials in each slab's middle, and followed to the interface along any field there.", "check_against_measurements": {"summary": "The barriers were compared with published measurements on 249 pairs, whatever face was measured and with a pair's two barriers related by its measured gap, and were 0.45 eV off for electrons and 0.53 for holes (root mean square), with the largest misses on wide gaps. Their differences between two substrates under one metal beat predicting none, though for electrons only narrowly without the gaps of over 5 eV, but those between two metals on one substrate didn't: they were 0.44 eV off against 0.38, though 70% of those measured at 0.2 eV or more had the right sign. The works were compared with those of 62 pairs, mostly from liquid drops on ceramics or glass and then raised by 28% (the median by which the solid metals' calculated surface energies exceed their liquids' measured surface tensions), and were 0.76 J/m² too high on average, most of all on nitrides, SiC and diamond, and their differences were worse than predicting none (1.04 against 0.54 J/m²). The dipole is unchecked. Where two metals' barriers were calculated to differ by 0.65 eV or more, the measured difference was typically a third of that, so a ranking of metals is the calculation's, and may not hold in real contacts. The 25 electron barriers that were calculated at 0.6 eV or less, with 1.5 eV or more for holes, were 0.5 eV too low on average. About a fifth of the library was added after this comparison: most of its magnets, ordered alloys and semimetals, every crystal of over 24 atoms, and those with Pr, Nd or a noble gas. Eleven electron barriers with those metals, seven of them Cr's, were then 0.77 eV off, or 0.43 without Cr on BN, which was 2.2 eV too low. Three more were stopped unfinished.", "properties": {"electron barrier": {"bar": "missed, with an error in a change of substrate of 0.63 eV, against a bar of 0.40 and 1.31 for predicting no change", "least_change_taken_as_resolved": "0.65 eV"}, "hole barrier": {"bar": "missed, with an error in a change of substrate of 0.80 eV, against a bar of 0.40 and 1.71 for predicting no change", "least_change_taken_as_resolved": "0.8 eV"}}, "failed": {"a barrier's change between two metals on one substrate": "an error of 0.44 eV, against a bar of 0.40 and 0.38 for predicting no change", "work of separation": "an error in a change of 1.04 J/m², against a bar of 0.45 and 0.54 for predicting no change"}}, "known_limit": "Against measurements of liquid metals on crystals with a gap, this method's works of separation did worse than predicting no change. They are those of ideal, clean faces, and can be many times the measured ones, above all on diamond, SiC and nitrides. Where our DFT code holds a lanthanide's 4f shell in the core, it uses pslibrary's PAW files with an added f projector. That projector was set by agreement with VASP, so a repeat in VASP isn't wholly independent.", "warnings": ["The 4f electrons of Lu are held in the core, as for a trivalent atom, by pslibrary's PAW files with an added f projector that was set by agreement with VASP.", "Nothing tests how far the two crystals would react in time, or whether this interface could be grown. Other faces, endings or oxygen contents can give very different values."], "caution": "Some of these results are doubtful; see the notes after them.", "substrate": {"formula": "RuAs2", "space_group": "Pnnm", "lattice_lengths_A": [5.427, 6.193, 2.992], "face": "(010)", "cells_in_the_ending": 1, "outer_planes_before_relaxing": "As, Ru at 0.8 Å, As at 1.7 Å", "on_the_relaxed_bare_face": "each element's outermost atom lies at a depth of 0.0 Å for As and 1.0 Å for Ru", "hse06_gap_eV": 1.0, "r2scan_rvv10_gap_without_spin_orbit_coupling_eV": 0.62, "spin_orbit_coupling_included": true, "bare_ionisation_energy_eV": 5.88, "bare_electron_affinity_eV": 4.89}, "film": {"formula": "LuIr2", "space_group": "Fd-3m", "lattice_lengths_A": [7.431, 7.431, 7.431], "face": "(111)", "cells_in_the_ending": 1, "outer_planes_before_relaxing": "Lu, Ir at 0.5 Å, Lu at 1.1 Å, Ir₃ at 2.7 Å", "on_the_relaxed_bare_face": "each element's outermost atom lies at a depth of 0.0 Å for Lu and 0.3 Å for Ir", "note": "The lattice lengths are the unstrained crystal's, and the bare levels the strained film's.", "bare_work_function_eV": 4.03}, "fit": "2 cells of LuIr₂(111) on 3 of RuAs₂(010), with [10-1] along [100], in 48.7 Å² and 108 atoms; the film is strained by +3.3% and −1.4% in the plane and −0.4% along its normal", "values": {"electron_barrier_eV": 0.07, "hole_barrier_eV": 0.93, "work_of_separation_J_per_m2": 3.1, "shortest_distance_across_A": 2.48, "interface_dipole_eV": -0.92}, "standard_errors": {"electron_barrier_eV": 0.2, "hole_barrier_eV": 0.2, "interface_dipole_eV": 0.2}, "definitions": {"electron_barrier_eV": "The substrate's conduction edge less the Fermi level.", "hole_barrier_eV": "The Fermi level less the substrate's valence edge.", "work_of_separation_J_per_m2": "The energy to part the interface into two relaxed slabs, with the film still strained.", "shortest_distance_across_A": "The shortest distance between an atom of the substrate and one of the film.", "interface_dipole_eV": "How far joining raises the film's levels against the substrate's, from where a common vacuum level puts them.", "standard_errors": "Rough allowances for tied endings, a field in a slab, charge in r²SCAN's bands or a semimetal's gap on the k-mesh. They aren't statistical, and leave out the method's own error."}, "search": ["the learned potential PET-MAD, with D3's dispersion, relaxed 30 placings of 3 pairs of endings, and has a work of separation of 3.29 J/m² for this one", "RuAs₂ ends, before relaxing and in one cell of its face, in As, Ru at 0.8 Å, As at 1.7 Å", "LuIr₂ ends, before relaxing and in one cell of its face, in Lu, Ir at 0.5 Å, Lu at 1.1 Å, Ir₃ at 2.7 Å"], "other_endings": ["in the same DFT with LuIr₂ ending in Ir₃, Lu at 1.6 Å, Ir at 2.1 Å, Lu at 2.7 Å, which ranks 0.57 J/m² behind: electron barrier 0.05 eV, hole barrier 0.94 eV, dipole +0.57 eV and work of separation 2.55 J/m², with a bare work function of 5.51 eV for LuIr₂ and Ir–As nearest across (its joined cell's furthest atom, of Ir, moved 0.36 Å; less sure, for charge in r²SCAN's own bands)", "in the same DFT with LuIr₂ ending in Lu, Ir₃ at 1.6 Å, which ranks 0.82 J/m² behind: electron barrier 0.11 eV, hole barrier 0.89 eV, dipole −2.41 eV and work of separation 2.34 J/m², with a bare work function of 2.58 eV for LuIr₂ and Ir–As nearest across (its joined cell's furthest atom, of As, moved 2.16 Å; less sure, for charge in r²SCAN's own bands and a rearranged joined cell)"], "bonding": "shortest distance across 2.48 Å (Ir–As, the film's atom first); contacts within 1.17 times their covalent radii and 0.7 Å of both atoms' shortest: Ir–As 6.2 per nm² at 2.48–2.64 Å, Lu–As 12.3 per nm² at 2.67–3.12 Å, Lu–Ru 8.2 per nm² at 2.90–3.59 Å, Ir–Ru 6.2 per nm² at 2.90–3.31 Å", "structure": {"cell_A": [[0.0, 5.427, 0.0], [-8.975, 0.0, 0.0], [0.0, 0.0, 50.4]], "symbols": "As Ru As As Ru As As Ru As As Ru As As Ru As As Ru As As Ru As As Ru As As Ru As As Ru As As Ru As As Ru As As Ru As As Ru As As Ru As As Ru As As Ru As As Ru As As Ru As As Ru As As Ru As As Ru As As Ru As As Ru As Ir Ir Ir Lu Ir Lu Ir Ir Ir Lu Ir Lu Ir Ir Ir Lu Ir Lu Ir Ir Ir Lu Ir Lu Ir Ir Ir Lu Ir Lu Ir Ir Ir Lu Ir Lu", "substrate_atoms": 72, "positions_from_the_learned_potential_A": [[-5.98, 4.52, 7.33], [-4.49, 2.79, 8.27], [-5.98, 0.96, 8.98], [-4.48, 3.65, 10.45], [-5.98, 0.01, 11.27], [-4.48, 1.77, 12.1], [-5.98, 4.5, 13.53], [-4.49, 2.71, 14.35], [-5.98, 0.93, 15.18], [-4.49, 3.64, 16.62], [-5.98, 0.0, 17.45], [-4.49, 1.79, 18.28], [-5.98, 4.5, 19.72], [-4.49, 2.71, 20.55], [-5.98, 0.93, 21.37], [-4.49, 3.64, 22.81], [-5.98, 0.0, 23.64], [-4.49, 1.79, 24.47], [-5.98, 4.5, 25.9], [-4.5, 2.71, 26.76], [-5.99, 0.91, 27.57], [-4.5, 3.73, 28.99], [-6.07, 0.02, 29.88], [-4.52, 1.72, 30.64], [-2.99, 4.52, 7.33], [-1.5, 2.79, 8.27], [-2.98, 0.96, 8.98], [-1.49, 3.65, 10.45], [-2.99, 0.01, 11.27], [-1.49, 1.77, 12.1], [-2.99, 4.5, 13.53], [-1.5, 2.71, 14.35], [-2.99, 0.93, 15.18], [-1.5, 3.64, 16.62], [-2.99, 0.0, 17.45], [-1.5, 1.79, 18.28], [-2.99, 4.5, 19.72], [-1.5, 2.71, 20.55], [-2.99, 0.93, 21.37], [-1.5, 3.64, 22.81], [-2.99, 0.0, 23.64], [-1.5, 1.79, 24.47], [-3.0, 4.49, 25.89], [-1.5, 2.72, 26.73], [-3.0, 0.9, 27.54], [-1.48, 3.77, 28.93], [-2.97, 0.01, 29.81], [-1.54, 1.86, 30.44], [-8.97, 4.52, 7.33], [-7.48, 2.79, 8.27], [-8.97, 0.96, 8.98], [-7.47, 3.65, 10.45], [-8.97, 0.01, 11.27], [-7.47, 1.77, 12.1], [0.0, 4.5, 13.53], [-7.48, 2.71, 14.35], [0.0, 0.93, 15.18], [-7.48, 3.64, 16.62], [0.0, 0.0, 17.45], [-7.48, 1.79, 18.28], [0.0, 4.5, 19.72], [-7.48, 2.71, 20.55], [0.0, 0.93, 21.37], [-7.48, 3.64, 22.81], [0.0, 0.0, 23.64], [-7.48, 1.79, 24.47], [-0.01, 4.5, 25.89], [-7.48, 2.72, 26.71], [-8.97, 0.93, 27.55], [-7.48, 3.75, 28.87], [-8.92, 0.03, 29.81], [-7.39, 2.02, 30.51], [-2.08, 5.34, 43.07], [-2.08, 2.54, 43.05], [-8.79, 3.94, 43.06], [-8.8, 1.23, 41.86], [-1.37, 3.96, 40.99], [-2.85, 1.23, 40.55], [-0.63, 2.59, 38.91], [-0.63, 5.31, 38.91], [-2.89, 3.95, 38.92], [-2.9, 1.24, 37.31], [-8.86, 1.24, 36.77], [-1.45, 3.94, 36.3], [-8.17, 5.2, 34.73], [-8.15, 2.59, 34.66], [-1.49, 1.22, 34.77], [-1.46, 3.85, 33.07], [-2.89, 1.3, 32.43], [-8.94, 1.04, 32.49], [-6.57, 2.63, 43.07], [-6.57, 5.26, 43.05], [-4.3, 1.23, 43.06], [-4.31, 3.94, 41.86], [-5.85, 1.25, 40.99], [-7.33, 3.94, 40.55], [-5.12, 5.3, 38.91], [-5.12, 2.6, 38.91], [-7.38, 1.24, 38.92], [-7.39, 3.95, 37.31], [-4.45, 3.98, 36.73], [-5.91, 1.24, 36.32], [-3.68, 2.6, 34.63], [-3.7, 5.32, 34.58], [-5.93, 3.95, 34.52], [-5.92, 1.31, 33.17], [-7.49, 3.9, 32.29], [-4.51, 4.13, 32.02]], "relaxed_positions_A": [[-5.98, 4.52, 7.33], [-4.49, 2.79, 8.27], [-5.98, 0.96, 8.98], [-4.48, 3.65, 10.45], [-5.98, 0.01, 11.27], [-4.48, 1.77, 12.1], [-5.98, 4.5, 13.53], [-4.49, 2.71, 14.35], [-5.98, 0.93, 15.18], [-4.49, 3.64, 16.62], [-5.98, 0.0, 17.45], [-4.49, 1.79, 18.28], [-5.98, 4.5, 19.72], [-4.49, 2.71, 20.55], [-5.98, 0.93, 21.37], [-4.49, 3.64, 22.81], [-5.98, 0.0, 23.64], [-4.49, 1.79, 24.47], [-5.98, 4.5, 25.91], [-4.49, 2.71, 26.76], [-5.99, 0.92, 27.59], [-4.5, 3.71, 29.06], [-6.15, 0.01, 29.88], [-4.54, 1.68, 30.69], [-2.99, 4.52, 7.33], [-1.5, 2.79, 8.27], [-2.98, 0.96, 8.98], [-1.49, 3.65, 10.45], [-2.99, 0.01, 11.27], [-1.49, 1.77, 12.1], [-2.99, 4.5, 13.53], [-1.5, 2.71, 14.35], [-2.99, 0.93, 15.18], [-1.5, 3.64, 16.62], [-2.99, 0.0, 17.45], [-1.5, 1.79, 18.28], [-2.99, 4.5, 19.72], [-1.5, 2.71, 20.55], [-2.99, 0.93, 21.37], [-1.5, 3.64, 22.81], [-2.99, 0.0, 23.64], [-1.5, 1.79, 24.47], [-3.0, 4.49, 25.9], [-1.5, 2.73, 26.72], [-3.0, 0.92, 27.56], [-1.48, 3.75, 28.93], [-2.91, 0.01, 29.83], [-1.52, 1.87, 30.45], [-8.97, 4.52, 7.33], [-7.48, 2.79, 8.27], [-8.97, 0.96, 8.98], [-7.47, 3.65, 10.45], [-8.97, 0.01, 11.27], [-7.47, 1.77, 12.1], [0.0, 4.5, 13.53], [-7.48, 2.71, 14.35], [0.0, 0.93, 15.18], [-7.48, 3.64, 16.62], [0.0, 0.0, 17.45], [-7.48, 1.79, 18.28], [0.0, 4.5, 19.72], [-7.48, 2.71, 20.55], [0.0, 0.93, 21.37], [-7.48, 3.64, 22.81], [0.0, 0.0, 23.64], [-7.48, 1.79, 24.47], [0.0, 4.49, 25.9], [-7.47, 2.71, 26.71], [-8.98, 0.93, 27.55], [-7.48, 3.71, 28.9], [-8.93, 0.02, 29.8], [-7.39, 2.01, 30.54], [-2.06, 5.33, 43.11], [-2.06, 2.53, 43.09], [-8.77, 3.92, 43.09], [-8.78, 1.21, 41.89], [-1.35, 3.95, 41.03], [-2.83, 1.21, 40.59], [-0.62, 2.57, 38.95], [-0.61, 5.3, 38.94], [-2.88, 3.93, 38.95], [-2.88, 1.22, 37.35], [-8.85, 1.23, 36.8], [-1.44, 3.93, 36.35], [-8.16, 5.2, 34.74], [-8.15, 2.57, 34.67], [-1.48, 1.18, 34.79], [-1.47, 3.85, 33.08], [-2.86, 1.25, 32.45], [-8.93, 1.06, 32.51], [-6.55, 2.61, 43.11], [-6.55, 5.24, 43.09], [-4.29, 1.21, 43.09], [-4.3, 3.93, 41.89], [-5.84, 1.23, 41.03], [-7.32, 3.93, 40.59], [-5.1, 5.29, 38.95], [-5.1, 2.58, 38.94], [-7.36, 1.22, 38.95], [-7.37, 3.94, 37.35], [-4.41, 3.97, 36.75], [-5.9, 1.23, 36.37], [-3.64, 2.62, 34.63], [-3.71, 5.32, 34.59], [-5.94, 3.93, 34.62], [-5.91, 1.32, 33.21], [-7.5, 3.92, 32.37], [-4.54, 4.12, 32.03]], "largest_force_eV_per_A": 0.067}, "notes_on_the_results": {"warnings": ["The Fermi level has reached r²SCAN's own conduction band, whose carriers hold it back, so the barriers are less sure. The edges are read just behind the relaxed atoms."]}, "run_times": ["structure search with the learned potential PET-MAD and D3 (108 atoms): 134 s on 16 vCPUs (Intel Xeon).", "r²SCAN+rVV10 potentials and edges of a bulk crystal in our DFT code (6 atoms): 9 s on 16 vCPUs (AMD EPYC).", "HSE06 band edges of a bulk crystal in our DFT code (6 atoms): 8 s on 16 vCPUs (AMD EPYC).", "r²SCAN+rVV10 relaxation of a slab in our DFT code, 7 runs (36 to 108 atoms): 78 to 3,850 s each on 16 vCPUs (AMD EPYC, Intel Xeon).", "r²SCAN+rVV10 single point of a slab in our DFT code, 6 runs (36 to 108 atoms): 61 to 2,505 s each on 16 vCPUs (AMD EPYC, Intel Xeon).", "r²SCAN+rVV10 relaxation of a slab in our DFT code (72 atoms): 230 s on 16 vCPUs (AMD EPYC).", "r²SCAN+rVV10 single point of a slab in our DFT code (72 atoms): 417 s on 16 vCPUs (Intel Xeon)."]}